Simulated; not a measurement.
{"formula": "Zr3Pt12Ga", "space_group": "P4/mmm", "property": "Bader charges", "method": {"name": "r²SCAN, with Bader's analysis of the density", "program": "our DFT code", "known_error": "In our tests on over 100 crystals, our DFT code's and VASP's mean charges of an element differed by 0.01 e in the median, and by about 0.3 e at most, in perchlorates, where our DFT code's match a calculation with all the electrons."}, "notes": ["Sites are numbered by element in the order of the structure's list, and are given only where an element's atoms differ by 0.05 e or more.", "A Bader charge is not an oxidation state: in a salt it's usually smaller, and in an alloy it also counts how the atoms share the space.", "Our own script averages the atoms' charges, and gives any maximum of the density on a bond between two like atoms of a non-metal or metalloid to those atoms.", "Electrons between the atoms, as in an electride, count as an atom's unless the density has a maximum there.", "The values leave out spin–orbit coupling."], "structure": {"cell": {"a": 4.003, "c": 15.914}, "sites": [["Zr", "1a", 0, 0, 0], ["Zr", "2g", 0, 0, 0.2555], ["Pt", "1c", 0.5, 0.5, 0], ["Pt", "1d", 0.5, 0.5, 0.5], ["Pt", "2h", 0.5, 0.5, 0.2528], ["Pt", "4i", 0, 0.5, 0.1265], ["Pt", "4i", 0, 0.5, 0.3785], ["Ga", "1b", 0, 0, 0.5]], "relaxed_in": "r²SCAN", "starting_structure": "a guess, made by putting other elements into a known structure and scaling its cell"}, "values": {"mean_charges_e": {"Zr": 1.96, "Pt": -0.57, "Ga": 0.95}, "charges_of_unlike_sites_e": {"Pt1": -0.65, "Pt2": -0.36, "Pt3": -0.63, "Pt4": -0.64, "Pt5": -0.5}, "mean_basin_volumes_Å3": {"Zr": 11.4, "Pt": 17.5, "Ga": 10.8}}, "ground_state": {"method": "r²SCAN", "program": "our DFT code", "energy_above_hull_meV_per_atom": 1, "magnetic_order": "none"}, "run_times": {"this_property": ["Our DFT code, r²SCAN single point with Bader charges (16 atoms, 864 k-points): 40 s on 16 vCPUs (Intel Xeon)."]}}